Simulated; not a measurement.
{"material": "R-3m Bi₂GeTe₄(0001) on P-1 HfZrO₄(001) [baddeleyite (001)]", "family": "junctions of semiconductors and insulators", "design": {"substrate": "HfZrO4", "film": "Bi2GeTe4", "fit": 1}, "method": "One abrupt interface between two stoichiometric slabs in vacuum, at 0 K, with the film strained to the substrate. Indices are on the axes of each space group's standard setting. Each crystal was relaxed beforehand in r²SCAN+rVV10 in VASP. The learned potential PET-MAD ranked its faces and endings, and with D3 chose the arrangement, and but for magnetic metals and some other magnets set the film's thinning and inner displacements and each slab's far face, which DFT holds as they are. r²SCAN+rVV10 in our DFT code (PAW, 480 eV, dipole correction) relaxed up to 6 Å on each side of the interface, and the same atoms of each slab alone, for up to three pairs of endings. The values are those of the pair with the highest work of separation less the cost of its two cuts, which is the potential's less what the bare slabs gain in DFT. Band edges are those of the unstrained bulk crystals in HSE06, plus any spin–orbit shift, lined up by the atoms' potentials in each slab's middle, and followed to the interface along any field there. The spin–orbit shifts of Bi₂GeTe₄ are HSE06's own, on that build. They're how far the whole zone's edges move, against the mean potential, when the coupling is turned on. The spin–orbit shifts of HfZrO₄ are from r²SCAN in VASP. For HfZrO₄, VASP's first run ended with a residual of over 0.02 in its density, so the shifts are a second's, which left the kinetic energy's density unmixed.", "check_against_measurements": {"summary": "The valence offsets were compared with published measurements on 103 pairs, whatever face was measured, and the conduction offsets on 40, many of them derived from measured gaps. They were 0.91 and 0.93 eV off (root mean square). Half of the valence offsets were within 0.38 eV, but 19 missed by over 1 eV, and the worst by 3.9 eV. Sorted afterwards, those with a face that is said to be made neutral by a partly filled plane, or with a warning of a field, did no better than predicting no change, and those with a gap of over 6 eV were about 1.2 eV off. The work and the dipole are unchecked. About a fifth of the library was added after this comparison: most of its magnets, ordered alloys and semimetals, every crystal of over 24 atoms, and those with Pr, Nd or a noble gas.", "properties": {"valence offset": {"bar": "missed, with a mean error in a change of 0.92 eV, against a bar of 0.35 and 1.76 for predicting no change", "least_change_taken_as_resolved": "0.95 eV"}, "conduction offset": {"bar": "missed, with a mean error in a change of 0.70 eV, against a bar of 0.35 and 1.42 for predicting no change", "least_change_taken_as_resolved": "0.95 eV"}}}, "known_limit": "Our DFT code often warns that a k-mesh, which is shifted off Γ, lacks the crystal's symmetry. For 107 bulk crystals with that warning, the HSE06 gaps were within 0.1 eV of VASP's. Its effect on the slabs is untested.", "warnings": ["HfZrO₄ is a small ordered cell, which stands for a crystal whose mixed atoms are usually disordered. Its gap and band edges may differ from a random one's by a few tenths of an eV.", "Nothing tests how far the two crystals would react in time, or whether this interface could be grown. Other faces, endings or oxygen contents can give very different values."], "caution": "Some of these results are doubtful; see the notes after them.", "substrate": {"formula": "HfZrO4", "space_group": "P-1", "lattice_lengths_A": [5.118, 5.194, 5.295], "face": "(001)", "cells_in_the_ending": 1, "outer_planes_before_relaxing": "O, ZrO at 0.8 Å, HfO at 1.6 Å, O₂ at 2.5 Å (the cut goes through a plane of O₂, and leaves it partly filled, with O)", "on_the_relaxed_bare_face": "each element's outermost atom lies at a depth of 0.0 Å for O, 0.9 Å for Zr and 1.2 Å for Hf", "hse06_gap_eV": 5.37, "r2scan_rvv10_gap_without_spin_orbit_coupling_eV": 4.29, "spin_orbit_coupling_included": true, "bare_ionisation_energy_eV": 8.3, "bare_electron_affinity_eV": 2.93}, "film": {"formula": "Bi2GeTe4", "space_group": "R-3m", "lattice_lengths_A": [4.333, 4.333, 42.277], "face": "(0001)", "cells_in_the_ending": 1, "outer_planes_before_relaxing": "Te, Bi at 1.7 Å", "on_the_relaxed_bare_face": "each element's outermost atom lies at a depth of 0.0 Å for Te, 1.8 Å for Bi and 5.5 Å for Ge", "note": "The lattice lengths are the unstrained crystal's, and the bare levels the strained film's.", "hse06_gap_eV": 0.11, "r2scan_rvv10_gap_without_spin_orbit_coupling_eV": 0.88, "spin_orbit_coupling_included": true, "bare_ionisation_energy_eV": 5.07, "bare_electron_affinity_eV": 4.97}, "fit": "5 cells of Bi₂GeTe₄(0001) on 3 of HfZrO₄(001), with [10-10] along [110], in 79.7 Å² and 214 atoms; the film is strained by +1.0% and −2.9% in the plane and +1.6% along its normal", "values": {"valence_offset_eV": 2.88, "conduction_offset_eV": -2.38, "work_of_separation_J_per_m2": 0.36, "shortest_distance_across_A": 2.99, "interface_dipole_eV": -0.34, "alignment": "straddling (type I), with the lower conduction edge in Bi₂GeTe₄ and the higher valence edge in Bi₂GeTe₄"}, "standard_errors": {}, "definitions": {"valence_offset_eV": "The film's valence edge less the substrate's.", "conduction_offset_eV": "The film's conduction edge less the substrate's.", "work_of_separation_J_per_m2": "The energy to part the interface into two relaxed slabs, with the film still strained.", "shortest_distance_across_A": "The shortest distance between an atom of the substrate and one of the film.", "interface_dipole_eV": "How far joining raises the film's levels against the substrate's, from where a common vacuum level puts them."}, "search": ["the learned potential PET-MAD, with D3's dispersion, relaxed 32 placings of 2 pairs of endings, and has a work of separation of 0.36 J/m² for this one", "HfZrO₄ ends, before relaxing and in one cell of its face, in O, ZrO at 0.8 Å, HfO at 1.6 Å, O₂ at 2.5 Å (the cut goes through a plane of O₂, and leaves it partly filled, with O)", "Bi₂GeTe₄ ends, before relaxing and in one cell of its face, in Te, Bi at 1.7 Å", "HfZrO₄'s indices are on its ordered cell's axes, and its (001) is the (001) face of its parent baddeleyite"], "other_endings": ["in the same DFT with HfZrO₄ ending in O, HfO at 0.8 Å, ZrO at 1.5 Å, O₂ at 2.5 Å (the cut goes through a plane of O₂, and leaves it partly filled, with O), which ranks 0.04 J/m² behind: valence offset +2.62 eV, conduction offset −2.64 eV, dipole −0.67 eV and work of separation 0.38 J/m², with a bare ionisation energy of 8.36 eV for HfZrO₄ and Te–O nearest across (its joined cell's furthest atom, of O, moved 0.52 Å)"], "bonding": "shortest distance across 2.99 Å (Te–O, the film's atom first); contacts within 1.17 times their covalent radii and 0.7 Å of both atoms' shortest: Te–Zr 2.5 per nm² at 3.57–3.64 Å", "structure": {"cell_A": [[5.131, 5.194, 0.0], [-10.224, 5.194, 0.0], [0.0, 0.0, 61.44]], "symbols": "O O Zr Hf O O O O Hf Zr O O O O Zr Hf O O O O Hf Zr O O O O Zr Hf O O O O Hf Zr O O O O Zr Hf O O O O Hf Zr O O O O Zr Hf O O O O Hf Zr O O O O Zr Hf O O O O Hf Zr O O O O Zr Hf O O O O Hf Zr O O O O Zr Hf O O O O Hf Zr O O O O Zr Hf O O O O Hf Zr O O O O Zr Hf O O O O Hf Zr O O O O Zr Hf O O O O Hf Zr O O O O Zr Hf O O O O Hf Zr O O Te Bi Te Ge Te Bi Te Te Bi Te Ge Te Bi Te Te Bi Te Ge Te Bi Te Te Bi Te Ge Te Bi Te Te Bi Te Ge Te Bi Te Te Bi Te Ge Te Bi Te Te Bi Te Ge Te Bi Te Te Bi Te Ge Te Bi Te Te Bi Te Ge Te Bi Te Te Bi Te Ge Te Bi Te", "substrate_atoms": 144, "positions_from_the_learned_potential_A": [[-2.3, 8.91, 6.65], [0.0, 6.27, 6.99], [-8.67, 5.01, 7.54], [-1.17, 7.67, 7.82], [-4.75, 8.87, 8.31], [-2.74, 6.55, 8.71], [-7.49, 4.0, 9.22], [-0.42, 6.92, 9.75], [-3.84, 8.05, 10.13], [-1.6, 5.45, 10.51], [-5.04, 9.5, 10.87], [-3.19, 6.55, 11.47], [-2.71, 9.05, 11.78], [-0.89, 6.09, 12.46], [-9.4, 5.0, 12.74], [-2.06, 7.6, 13.17], [-5.46, 3.48, 13.45], [-3.62, 6.49, 14.15], [-3.13, 9.14, 14.36], [-1.3, 6.95, 15.07], [-4.69, 8.02, 15.35], [-2.48, 5.43, 15.77], [-5.87, 4.34, 16.05], [-4.06, 6.56, 16.76], [-3.55, 9.05, 16.98], [-1.75, 6.08, 17.69], [-5.14, 4.99, 17.96], [-2.92, 7.59, 18.39], [-6.32, 3.47, 18.67], [-4.48, 6.48, 19.37], [-3.99, 9.13, 19.59], [-2.16, 6.94, 20.29], [-0.44, 8.01, 20.57], [-3.34, 5.42, 21.0], [-6.73, 4.33, 21.27], [-4.9, 6.55, 21.97], [-4.42, 9.05, 22.27], [-2.58, 6.1, 22.88], [-6.02, 4.97, 23.22], [-3.78, 7.56, 23.61], [-2.07, 8.67, 23.96], [-0.15, 6.43, 24.53], [-4.86, 9.08, 25.02], [-2.89, 6.75, 25.46], [-1.33, 7.95, 25.86], [-4.11, 5.42, 26.23], [-7.58, 4.19, 26.7], [-0.19, 6.77, 27.08], [2.81, 3.72, 6.65], [-5.12, 6.27, 6.99], [1.57, 5.01, 7.54], [-6.28, 7.67, 7.82], [0.36, 3.68, 8.31], [-7.86, 6.55, 8.71], [2.75, 4.0, 9.22], [-5.53, 6.92, 9.75], [1.27, 2.86, 10.13], [-6.72, 5.45, 10.51], [0.07, 4.31, 10.87], [-8.31, 6.55, 11.47], [2.39, 3.86, 11.78], [-6.01, 6.09, 12.46], [0.84, 5.0, 12.74], [-7.18, 7.6, 13.17], [-5.45, 8.67, 13.45], [-8.74, 6.49, 14.15], [1.98, 3.94, 14.36], [-6.42, 6.95, 15.07], [0.41, 2.83, 15.35], [-7.6, 5.43, 15.77], [-5.86, 9.54, 16.05], [1.04, 1.37, 16.76], [1.56, 3.86, 16.98], [-6.87, 6.08, 17.69], [-5.13, 10.18, 17.96], [2.19, 2.4, 18.39], [-6.31, 8.66, 18.67], [0.62, 1.28, 19.37], [1.12, 3.93, 19.59], [-7.28, 6.94, 20.29], [-5.55, 8.01, 20.57], [-8.46, 5.42, 21.0], [3.5, 4.33, 21.27], [0.21, 1.36, 21.97], [0.68, 3.86, 22.27], [-7.7, 6.1, 22.88], [4.21, 4.97, 23.22], [1.33, 2.37, 23.61], [3.03, 3.49, 23.97], [-5.28, 6.43, 24.54], [0.25, 3.89, 25.04], [-8.02, 6.76, 25.46], [-6.46, 7.96, 25.88], [-9.21, 5.41, 26.22], [2.64, 4.19, 26.73], [-5.35, 6.75, 27.1], [-2.31, 3.72, 6.65], [-0.01, 1.07, 6.99], [-3.55, 5.01, 7.54], [-1.18, 2.48, 7.82], [-4.76, 3.68, 8.31], [2.37, 6.55, 8.71], [-2.37, 4.0, 9.22], [-0.43, 1.72, 9.75], [-3.85, 2.86, 10.13], [3.52, 5.45, 10.51], [-5.05, 4.31, 10.87], [1.93, 6.55, 11.47], [-2.72, 3.86, 11.78], [-0.9, 0.89, 12.46], [-4.28, 5.0, 12.74], [-2.07, 2.41, 13.17], [-0.34, 3.48, 13.45], [1.5, 6.49, 14.15], [-3.14, 3.94, 14.36], [-1.31, 1.76, 15.07], [-4.7, 2.83, 15.35], [2.64, 5.43, 15.77], [-0.75, 4.34, 16.05], [1.06, 6.56, 16.76], [-3.56, 3.86, 16.98], [3.37, 6.08, 17.69], [-0.02, 4.99, 17.96], [-2.93, 2.4, 18.39], [-1.21, 3.47, 18.67], [0.63, 6.48, 19.37], [-4.0, 3.93, 19.59], [-2.18, 1.75, 20.29], [-0.45, 2.82, 20.57], [1.77, 5.42, 21.0], [-1.62, 4.33, 21.27], [0.22, 6.55, 21.97], [-4.43, 3.87, 22.27], [2.54, 6.11, 22.87], [-0.9, 4.97, 23.22], [-3.79, 2.37, 23.59], [-2.07, 3.49, 23.96], [-0.16, 1.23, 24.53], [-4.87, 3.89, 25.01], [-2.89, 1.56, 25.42], [-1.34, 2.76, 25.88], [1.05, 5.44, 26.2], [-2.49, 4.17, 26.72], [-0.25, 1.53, 27.09], [-7.88, 5.47, 54.79], [-2.44, 1.63, 53.04], [-0.07, 0.9, 50.91], [-7.91, 5.37, 49.26], [-2.47, 1.55, 47.6], [-0.08, 0.84, 45.48], [-7.94, 5.32, 43.71], [-4.48, 8.88, 40.48], [-0.07, 0.89, 38.72], [-7.91, 5.38, 36.61], [1.63, 2.6, 34.95], [-0.05, 0.82, 33.31], [-7.97, 5.31, 31.17], [1.6, 2.51, 29.43], [0.32, 7.54, 54.79], [-4.47, 8.9, 53.04], [-2.1, 8.17, 50.91], [0.28, 7.44, 49.26], [-4.5, 8.82, 47.6], [-2.11, 8.11, 45.48], [0.26, 7.4, 43.71], [-1.41, 5.76, 40.48], [-2.1, 8.16, 38.72], [0.28, 7.46, 36.61], [-5.53, 4.67, 34.95], [-2.13, 8.12, 33.32], [0.24, 7.34, 31.15], [-5.51, 4.51, 29.41], [-3.78, 6.5, 54.79], [1.66, 2.66, 53.04], [-6.19, 7.13, 50.91], [-3.82, 6.41, 49.26], [1.62, 2.58, 47.6], [-6.21, 7.08, 45.48], [-3.84, 6.36, 43.71], [-5.51, 4.72, 40.48], [-6.2, 7.12, 38.72], [-3.81, 6.42, 36.61], [-4.49, 8.83, 34.95], [-6.21, 7.08, 33.33], [-3.84, 6.29, 31.2], [-4.53, 8.8, 29.39], [3.38, 4.43, 54.79], [-1.41, 5.78, 53.04], [0.97, 5.06, 50.91], [3.34, 4.33, 49.26], [-1.44, 5.7, 47.6], [0.95, 5.0, 45.48], [3.32, 4.28, 43.71], [1.65, 2.64, 40.48], [0.96, 5.04, 38.72], [3.35, 4.34, 36.61], [-2.46, 1.56, 34.95], [0.94, 4.96, 33.31], [3.33, 4.24, 31.14], [-2.56, 1.44, 29.42], [-0.72, 3.39, 54.79], [-5.51, 4.74, 53.04], [-3.13, 4.02, 50.91], [-0.75, 3.29, 49.26], [-5.54, 4.66, 47.6], [-3.15, 3.96, 45.48], [-0.78, 3.24, 43.71], [-2.45, 1.6, 40.48], [-3.13, 4.0, 38.72], [-0.75, 3.3, 36.61], [-1.43, 5.71, 34.95], [-3.16, 3.98, 33.29], [-0.79, 3.2, 31.2], [-1.5, 5.57, 29.48]], "relaxed_positions_A": [[-2.3, 8.91, 6.65], [0.0, 6.27, 6.99], [-8.67, 5.01, 7.54], [-1.17, 7.67, 7.82], [-4.75, 8.87, 8.31], [-2.74, 6.55, 8.71], [-7.49, 4.0, 9.22], [-0.42, 6.92, 9.75], [-3.84, 8.05, 10.13], [-1.6, 5.45, 10.51], [-5.04, 9.5, 10.87], [-3.19, 6.55, 11.47], [-2.71, 9.05, 11.78], [-0.89, 6.09, 12.46], [-9.4, 5.0, 12.74], [-2.06, 7.6, 13.17], [-5.46, 3.48, 13.45], [-3.62, 6.49, 14.15], [-3.13, 9.14, 14.36], [-1.3, 6.95, 15.07], [-4.69, 8.02, 15.35], [-2.48, 5.43, 15.77], [-5.87, 4.34, 16.05], [-4.06, 6.56, 16.76], [-3.55, 9.05, 16.98], [-1.75, 6.08, 17.69], [-5.14, 4.99, 17.96], [-2.92, 7.59, 18.39], [-6.32, 3.47, 18.67], [-4.48, 6.48, 19.37], [-3.99, 9.13, 19.59], [-2.16, 6.94, 20.29], [-0.44, 8.01, 20.57], [-3.34, 5.42, 21.0], [-6.73, 4.33, 21.27], [-4.91, 6.56, 21.96], [-4.42, 9.05, 22.26], [-2.59, 6.09, 22.88], [-6.02, 4.97, 23.22], [-3.78, 7.56, 23.62], [-2.06, 8.66, 23.94], [-0.14, 6.42, 24.52], [-4.86, 9.07, 25.01], [-2.89, 6.76, 25.47], [-1.33, 7.96, 25.87], [-4.12, 5.42, 26.22], [-7.57, 4.2, 26.68], [-0.19, 6.77, 27.06], [2.81, 3.72, 6.65], [-5.12, 6.27, 6.99], [1.57, 5.01, 7.54], [-6.28, 7.67, 7.82], [0.36, 3.68, 8.31], [-7.86, 6.55, 8.71], [2.75, 4.0, 9.22], [-5.53, 6.92, 9.75], [1.27, 2.86, 10.13], [-6.72, 5.45, 10.51], [0.07, 4.31, 10.87], [-8.31, 6.55, 11.47], [2.39, 3.86, 11.78], [-6.01, 6.09, 12.46], [0.84, 5.0, 12.74], [-7.18, 7.6, 13.17], [-5.45, 8.67, 13.45], [-8.74, 6.49, 14.15], [1.98, 3.94, 14.36], [-6.42, 6.95, 15.07], [0.41, 2.83, 15.35], [-7.6, 5.43, 15.77], [-5.86, 9.54, 16.05], [1.04, 1.37, 16.76], [1.56, 3.86, 16.98], [-6.87, 6.08, 17.69], [-5.13, 10.18, 17.96], [2.19, 2.4, 18.39], [-6.31, 8.66, 18.67], [0.62, 1.28, 19.37], [1.12, 3.93, 19.59], [-7.28, 6.94, 20.29], [-5.55, 8.01, 20.57], [-8.46, 5.42, 21.0], [3.5, 4.33, 21.27], [0.2, 1.36, 21.96], [0.69, 3.86, 22.27], [-7.7, 6.09, 22.88], [4.22, 4.97, 23.22], [1.33, 2.37, 23.61], [3.04, 3.48, 23.95], [-5.27, 6.42, 24.53], [0.25, 3.88, 25.02], [-8.02, 6.77, 25.46], [-6.46, 7.96, 25.89], [-9.22, 5.41, 26.22], [2.65, 4.21, 26.7], [-5.35, 6.77, 27.08], [-2.31, 3.72, 6.65], [-0.01, 1.07, 6.99], [-3.55, 5.01, 7.54], [-1.18, 2.48, 7.82], [-4.76, 3.68, 8.31], [2.37, 6.55, 8.71], [-2.37, 4.0, 9.22], [-0.43, 1.72, 9.75], [-3.85, 2.86, 10.13], [3.52, 5.45, 10.51], [-5.05, 4.31, 10.87], [1.93, 6.55, 11.47], [-2.72, 3.86, 11.78], [-0.9, 0.89, 12.46], [-4.28, 5.0, 12.74], [-2.07, 2.41, 13.17], [-0.34, 3.48, 13.45], [1.5, 6.49, 14.15], [-3.14, 3.94, 14.36], [-1.31, 1.76, 15.07], [-4.7, 2.83, 15.35], [2.64, 5.43, 15.77], [-0.75, 4.34, 16.05], [1.06, 6.56, 16.76], [-3.56, 3.86, 16.98], [3.37, 6.08, 17.69], [-0.02, 4.99, 17.96], [-2.93, 2.4, 18.39], [-1.21, 3.47, 18.67], [0.63, 6.48, 19.37], [-4.0, 3.93, 19.59], [-2.18, 1.75, 20.29], [-0.45, 2.82, 20.57], [1.77, 5.42, 21.0], [-1.62, 4.33, 21.27], [0.21, 6.56, 21.96], [-4.43, 3.87, 22.26], [2.54, 6.1, 22.87], [-0.9, 4.97, 23.22], [-3.78, 2.37, 23.6], [-2.07, 3.48, 23.94], [-0.16, 1.22, 24.53], [-4.87, 3.88, 24.99], [-2.88, 1.57, 25.41], [-1.35, 2.76, 25.88], [1.04, 5.44, 26.2], [-2.49, 4.18, 26.69], [-0.25, 1.54, 27.08], [-7.85, 5.5, 54.8], [-2.41, 1.65, 53.04], [-0.04, 0.93, 50.92], [-7.89, 5.4, 49.27], [-2.45, 1.58, 47.6], [-0.06, 0.87, 45.49], [-7.91, 5.35, 43.72], [-4.45, 8.9, 40.49], [-0.04, 0.92, 38.73], [-7.88, 5.41, 36.61], [1.66, 2.63, 34.95], [-0.04, 0.84, 33.28], [-7.95, 5.33, 31.16], [1.61, 2.53, 29.44], [0.34, 7.57, 54.8], [-4.44, 8.93, 53.04], [-2.07, 8.2, 50.92], [0.31, 7.47, 49.27], [-4.48, 8.85, 47.6], [-2.09, 8.14, 45.49], [0.29, 7.43, 43.72], [-1.39, 5.79, 40.49], [-2.07, 8.19, 38.73], [0.31, 7.49, 36.61], [-5.5, 4.7, 34.95], [-2.12, 8.13, 33.3], [0.25, 7.36, 31.15], [-5.5, 4.53, 29.39], [-3.75, 6.53, 54.8], [1.68, 2.69, 53.04], [-6.17, 7.16, 50.92], [-3.79, 6.43, 49.27], [1.65, 2.61, 47.6], [-6.18, 7.11, 45.49], [-3.81, 6.39, 43.72], [-5.48, 4.75, 40.49], [-6.17, 7.15, 38.73], [-3.79, 6.45, 36.61], [-4.47, 8.86, 34.95], [-6.21, 7.1, 33.31], [-3.84, 6.3, 31.21], [-4.53, 8.82, 29.37], [3.41, 4.46, 54.8], [-1.38, 5.81, 53.04], [0.99, 5.08, 50.92], [3.37, 4.36, 49.27], [-1.41, 5.73, 47.6], [0.98, 5.03, 45.49], [3.35, 4.31, 43.72], [1.68, 2.67, 40.49], [0.99, 5.07, 38.73], [3.37, 4.37, 36.61], [-2.44, 1.59, 34.95], [0.96, 4.99, 33.29], [3.34, 4.27, 31.14], [-2.54, 1.46, 29.41], [-0.69, 3.42, 54.8], [-5.48, 4.77, 53.04], [-3.1, 4.05, 50.92], [-0.73, 3.32, 49.27], [-5.51, 4.69, 47.6], [-3.12, 3.99, 45.49], [-0.75, 3.27, 43.72], [-2.42, 1.63, 40.49], [-3.11, 4.03, 38.73], [-0.72, 3.33, 36.61], [-1.4, 5.74, 34.95], [-3.15, 4.0, 33.27], [-0.78, 3.21, 31.22], [-1.5, 5.59, 29.49]], "largest_force_eV_per_A": 0.009}, "notes_on_the_results": {"warnings": ["HfZrO₄'s bare levels, and so the dipole, are those of its partly filled plane, and may be far from a real surface's. So may the line-up, where the crystals hardly bond.", "Spin–orbit coupling may close or invert Bi₂GeTe₄'s gap, so its edges may be out by a few tenths of an eV.", "The comparison with measurements had no search of the whole zone, and took every spin–orbit shift from r²SCAN, so it doesn't test how the edges of Bi₂GeTe₄ are found here."]}, "run_times": ["structure search with the learned potential PET-MAD and D3 (214 atoms): 503 s on 16 vCPUs (AMD EPYC).", "r²SCAN+rVV10 potentials and edges of a bulk crystal in our DFT code, 2 runs (7 to 12 atoms): 6 to 7 s each on 16 vCPUs (AMD EPYC).", "HSE06 band edges of a bulk crystal in our DFT code, 2 runs (7 to 12 atoms): 9 to 14 s each on 16 vCPUs (AMD EPYC).", "r²SCAN+rVV10 relaxation of a slab in our DFT code, 5 runs (70 to 214 atoms): 55 to 3,536 s each on 16 vCPUs (AMD EPYC, Intel Xeon).", "r²SCAN+rVV10 single point of a slab in our DFT code, 5 runs (70 to 214 atoms): 78 to 706 s each on 16 vCPUs (Intel Xeon).", "HSE06 band edges of HfZrO₄, at listed points and over the zone, in our DFT code (12 atoms): 13 s on 16 vCPUs (AMD EPYC).", "HSE06 band edges of Bi₂GeTe₄, at listed points and over the zone, in our DFT code (7 atoms): 21 s on 16 vCPUs (Intel Xeon).", "HSE06 band edges of Bi₂GeTe₄ over the zone, without and with spin–orbit coupling, each started from r²SCAN, in our DFT code (7 atoms): 93 s on 16 vCPUs (Intel Xeon)."]}